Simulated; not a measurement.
{"reaction": "Nb(CH3O)5 + Cl → Nb(CH3O)4(HCHO) + HCl", "what": "Abstraction in the gas: Cl takes H from C.", "about": "One reaction of two uncharged molecules in the gas. The first is a precursor for atomic layer or chemical vapour deposition, a fragment of one or the product of its earlier exchanges, and the other a co-reactant, etchant, by-product or radical that it may meet. Such reactions run where doses overlap, and are only analogues of those on a surface. The reaction was listed by rule, so the same pair may react faster in another way, and its molecules may never have been made. Each is taken as a monomer, though some, such as BH3 and many of Al's, dimerise. Formulas show which atoms are joined, and no multiple bonds.", "method": {"program": "PySCF 2.15.1, in Gaussian basis sets with density fitting. Elements beyond Kr have scalar-relativistic core potentials, and lighter ones no relativity.", "search": "The learned potential OrbMol-v2 searched each molecule's shapes, conformers and spins. It sought the path from random guesses with the bonds half made, and by drawing the free molecules together, and followed each saddle down on both sides. Isomers of one complex are taken to interconvert freely.", "structures": "The lowest few forms of each molecule and the lowest path's saddles were relaxed in ωB97X-D3(BJ), in def2-TZVP with def2-SVP on C and H. So were that path's intermediates, and the reactants' complex and the deepest one where the potential binds them by over 34 kJ/mol, in one whole spin. That functional also gave the harmonic vibrations (by finite differences), the dipoles, the Mayer bond orders and the Hirshfeld charges, whose free atoms are spherical, spin-restricted Hartree–Fock ones.", "energies": "Single points on those structures in def2-TZVPD, with no counterpoise correction. ωB97M-V is the main method, and each molecule has the spin that is lowest in it. Open shells are unrestricted, and so is a singlet saddle, pair's complex or molecule with a partly filled d shell, where ωB97X-D3(BJ) finds that lower. Those states were tested for stability only in that functional, from which the others start. The d⁰ molecules of Cr, Ru and Os were tested too, unless a doubt says otherwise, but are taken as open shells only where all four functionals prefer that by 8 kJ/mol or more, since exact exchange favours it. Other singlet molecules are restricted and untested. r²SCAN has no exact exchange, and usually puts barriers too low. Spin–orbit coupling is left out, but for the levels of free O, OH and halogen atoms, which are from separate first-order PBE0 runs in our DFT code.", "thermal_terms": "Ideal gases at 1 bar, of rigid rotors with unscaled harmonic vibrations, each in one conformer. The entropy of modes under about 100 cm⁻¹ is damped by Grimme's formula. All the methods share these terms.", "rates": "Transition-state theory from the free reactants over each saddle, with Eckart's tunnelling. That is in series with their meeting, as hard spheres 5 Å across, and with the products' parting, by detailed balance with such a meeting (or for a single product, with its falling apart at kT/h). They're forward rates, in the limit of high pressure, with any complex in a steady state. An error of 10 kJ/mol changes one eightfold at 300 °C. The shared entropies' error can be tenfold too, and isn't in the spread."}, "known_errors": ["Against measurements on small molecules, ωB97M-V missed three of our five marks. Its reaction enthalpies are off by 7 kJ/mol on average (8%) in 27 cases with no transition metal, which passed, and by 20 (24%) in 14 with one, which missed. Its 16 rates of abstraction are off threefold on average, which passed. Its 12 other rates are off twentyfold, and their changes between like cases by 106%, which missed. The worst are its only two of transition metals: Ti(NMe2)4 with NH3 is ten million times too slow, for no known reason, and Fe(CO)4 with H2, which changes spin, 20,000 times too fast. Its 20 activation energies are off by 7 kJ/mol (42%), which missed. In that order CCSD(T), which lacks that Ti case, is off by 6%, 16%, elevenfold, eightfold and 21%. Four more cases have no calculated rate. Nearly all the rates are of silanes and germanes, and none is of Mo, W, Ru, Rh or Ir, nor of an exchange between centres, a silylation, an addition to an oxo or a transfer of O.", "In 47 random cases with a rate, most of them small, a separate search from other random starts gave one over ten times higher in 1 (2%), by 300,000 times, and over ten times lower in 2.", "DFT refines only the potential's lowest saddle for a stage, unless that fails. "], "molecules": {"Nb(CH3O)5": {"spin": "singlet", "reacting_bonds": ["C–H 1.10 Å, order 0.96"], "charges_e": ["Nb +1.00", "C -0.03"], "dipole_D": 1.19, "symmetry_number": 1}, "Cl": {"spin": "doublet", "dipole_D": 0.0, "symmetry_number": 1}, "Nb(CH3O)4(HCHO)": {"spin": "doublet", "charges_e": ["Nb +1.00"], "dipole_D": 0.62, "symmetry_number": 1}, "HCl": {"spin": "singlet", "reacting_bonds": ["Cl–H 1.28 Å, order 0.99"], "charges_e": ["Cl -0.13"], "dipole_D": 1.26, "symmetry_number": 1}}, "reaction_enthalpy_at_298_K_kJ_mol": {"ωB97M-V": -44.6, "PW6B95-D3(BJ)": -50.4, "PBE0-D3(BJ)": -53.1, "r²SCAN-D4": -64.4, "range": "19.8 kJ/mol, 37% of their mean size", "signs": "agree"}, "of_which_zero_point_kJ_mol": -20.9, "reaction_entropy_at_298_K_J_mol_K": 31.2, "ωB97M-V_reaction_free_energy_at_1_bar_kJ_mol": {"100 °C": -56.3, "200 °C": -59.6, "300 °C": -63.1, "400 °C": -66.7}, "paths": [{"whole_spin": "doublet", "tries": 88, "path": "The lowest found. A lower one may exist.", "stages": [{"no_barrier": "On the potential the free reactants can fall together into the products' complex with no barrier. ωB97X-D3(BJ) single points at 19 places on that approach, from +6 to -58 kJ/mol over those molecules in their lowest spins, show none over 4 kJ/mol, though one between two of them wouldn't show, and that functional and basis tend to bind more than ωB97M-V does."}], "lowest_complexes_found": [{"what": "the reactants' complex", "enthalpy_over_the_free_reactants_at_298_K_kJ_mol": {"ωB97M-V": -82.6, "PW6B95-D3(BJ)": -95.2, "PBE0-D3(BJ)": -93.8, "r²SCAN-D4": -113.5, "range": "30.9 kJ/mol, 32% of their mean size", "signs": "agree"}, "entropy_at_298_K_J_mol_K": -114.4, "parting": ["C–H 1.10 Å, order 0.96"], "forming": ["Cl–H 2.78 Å, order 0.00"], "other_bonds_between_the_two": ["Nb–Cl 2.48 Å, order 0.77", "O–Cl 2.61 Å, order 0.15"], "charge_on_the_first_reactants_atoms_e": 0.26, "spin_on_them": 0.84}]}], "rates": {"no_saddle": "The methods enter only by the reaction's free energy, so their agreement says nothing of the rate's error.", "°C": [100, 200, 300, 400], "log10_rate_constant_cm3_per_molecule_and_s": {"hard spheres": [-9.4, -9.4, -9.3, -9.3]}, "ωB97M-V_log10_chance_per_collision": [0.0, 0.0, 0.0, 0.0], "ωB97M-V_limited_at_300_°C_by": "the reactants' meeting, so this is only a ceiling, and the need to line up can make the real rate far lower"}, "run_times": ["search over shapes, conformers and spins, with the learned potential OrbMol-v2, 2 runs (25 to 26 atoms): 125 to 207 s each on 16 vCPUs (AMD EPYC).", "ωB97X-D3(BJ) relaxations and vibrations, and single points in four functionals, in PySCF, 2 runs (25 to 26 atoms): 2,175 to 5,722 s each on 16 vCPUs (AMD EPYC).", "ωB97X-D3(BJ) relaxations and vibrations, and single points in four functionals, in PySCF, 2 runs (1 to 2 atoms): 4 to 8 s each on 4 vCPUs (AMD EPYC).", "search over shapes, conformers and spins, with the learned potential OrbMol-v2 (2 atoms): 10 s on 4 vCPUs (AMD EPYC).", "search for a reaction's path, with the learned potential OrbMol-v2 (27 atoms): 1,371 s on 16 vCPUs (AMD EPYC).", "ωB97X-D3(BJ) single points along a path, in PySCF (27 atoms): 2,927 s on 16 vCPUs (AMD EPYC).", "ωB97X-D3(BJ) relaxation of a complex, its vibrations, and single points in four functionals, in PySCF (27 atoms): 6,209 s on 16 vCPUs (AMD EPYC)."]}